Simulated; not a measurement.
{"material": "P6/mmm YCu₅(10-10) on I4₁/a CaWO₄(101)", "family": "metals on semiconductors and insulators", "design": {"substrate": "CaWO4", "film": "YCu5", "fit": 1}, "method": "One abrupt interface between two stoichiometric slabs in vacuum, at 0 K, with the film strained to the substrate. Indices are on the axes of each space group's standard setting. Each crystal was relaxed beforehand in r²SCAN+rVV10 in VASP. The learned potential PET-MAD ranked its faces and endings, and with D3 chose the arrangement, and but for magnetic metals and some other magnets set the film's thinning and inner displacements and each slab's far face, which DFT holds as they are. r²SCAN+rVV10 in our DFT code (PAW, 480 eV, dipole correction) relaxed up to 6 Å on each side of the interface, and the same atoms of each slab alone, for up to three pairs of endings. The values are those of the pair with the highest work of separation less the cost of its two cuts, which is the potential's less what the bare slabs gain in DFT. Band edges are those of the unstrained bulk crystals in HSE06, plus any spin–orbit shift from r²SCAN in VASP, lined up by the atoms' potentials in each slab's middle, and followed to the interface along any field there.", "check_against_measurements": {"summary": "The barriers were compared with published measurements on 249 pairs, whatever face was measured and with a pair's two barriers related by its measured gap, and were 0.45 eV off for electrons and 0.53 for holes (root mean square), with the largest misses on wide gaps. Their differences between two substrates under one metal beat predicting none, though for electrons only narrowly without the gaps of over 5 eV, but those between two metals on one substrate didn't: they were 0.44 eV off against 0.38, though 70% of those measured at 0.2 eV or more had the right sign. The works were compared with those of 62 pairs, mostly from liquid drops on ceramics or glass and then raised by 28% (the median by which the solid metals' calculated surface energies exceed their liquids' measured surface tensions), and were 0.76 J/m² too high on average, most of all on nitrides, SiC and diamond, and their differences were worse than predicting none (1.04 against 0.54 J/m²). The dipole is unchecked. Where two metals' barriers were calculated to differ by 0.65 eV or more, the measured difference was typically a third of that, so a ranking of metals is the calculation's, and may not hold in real contacts. The 25 electron barriers that were calculated at 0.6 eV or less, with 1.5 eV or more for holes, were 0.5 eV too low on average. About a fifth of the library was added after this comparison: most of its magnets, ordered alloys and semimetals, every crystal of over 24 atoms, and those with Pr, Nd or a noble gas. Eleven electron barriers with those metals, seven of them Cr's, were then 0.77 eV off, or 0.43 without Cr on BN, which was 2.2 eV too low. Three more were stopped unfinished.", "properties": {"electron barrier": {"bar": "missed, with an error in a change of substrate of 0.63 eV, against a bar of 0.40 and 1.31 for predicting no change", "least_change_taken_as_resolved": "0.65 eV"}, "hole barrier": {"bar": "missed, with an error in a change of substrate of 0.80 eV, against a bar of 0.40 and 1.71 for predicting no change", "least_change_taken_as_resolved": "0.8 eV"}}, "failed": {"a barrier's change between two metals on one substrate": "an error of 0.44 eV, against a bar of 0.40 and 0.38 for predicting no change", "work of separation": "an error in a change of 1.04 J/m², against a bar of 0.45 and 0.54 for predicting no change"}}, "known_limit": "Against measurements of liquid metals on crystals with a gap, this method's works of separation did worse than predicting no change. They are those of ideal, clean faces, and can be many times the measured ones, above all on diamond, SiC and nitrides. Our DFT code often warns that a k-mesh, which is shifted off Γ, lacks the crystal's symmetry. For 107 bulk crystals with that warning, the HSE06 gaps were within 0.1 eV of VASP's. Its effect on the slabs is untested.", "warnings": ["Nothing tests how far the two crystals would react in time, or whether this interface could be grown. Other faces, endings or oxygen contents can give very different values."], "caution": "Some of these results are doubtful; see the notes after them.", "substrate": {"formula": "CaWO4", "space_group": "I4_1/a", "lattice_lengths_A": [5.222, 5.222, 11.258], "face": "(101)", "cells_in_the_ending": 1, "outer_planes_before_relaxing": "CaO, O at 0.5 Å, O at 0.8 Å, W at 1.2 Å", "on_the_relaxed_bare_face": "each element's outermost atom lies at a depth of 0.0 Å for O, 0.4 Å for Ca and 1.2 Å for W", "hse06_gap_eV": 5.58, "r2scan_rvv10_gap_without_spin_orbit_coupling_eV": 4.54, "spin_orbit_coupling_included": true, "bare_ionisation_energy_eV": 7.02, "bare_electron_affinity_eV": 1.44}, "film": {"formula": "YCu5", "space_group": "P6/mmm", "lattice_lengths_A": [4.995, 4.995, 4.01], "face": "(10-10)", "cells_in_the_ending": 1, "outer_planes_before_relaxing": "YCu, Cu at 1.4 Å, Cu₂ at 2.2 Å, Cu at 2.9 Å", "on_the_relaxed_bare_face": "each element's outermost atom lies at a depth of 0.0 Å for Cu and 0.1 Å for Y", "note": "The lattice lengths are the unstrained crystal's, and the bare levels the strained film's.", "bare_work_function_eV": 3.41}, "fit": "3 cells of YCu₅(10-10) on 2 of CaWO₄(101), with [1-210] along [010], in 64.8 Å² and 150 atoms; the film is strained by +4.5% and +3.2% in the plane and −3.2% along its normal", "values": {"electron_barrier_eV": 0.42, "hole_barrier_eV": 5.16, "work_of_separation_J_per_m2": 0.94, "shortest_distance_across_A": 2.23, "interface_dipole_eV": 1.55}, "standard_errors": {"electron_barrier_eV": 0.2, "hole_barrier_eV": 0.2, "interface_dipole_eV": 0.2}, "definitions": {"electron_barrier_eV": "The substrate's conduction edge less the Fermi level.", "hole_barrier_eV": "The Fermi level less the substrate's valence edge.", "work_of_separation_J_per_m2": "The energy to part the interface into two relaxed slabs, with the film still strained.", "shortest_distance_across_A": "The shortest distance between an atom of the substrate and one of the film.", "interface_dipole_eV": "How far joining raises the film's levels against the substrate's, from where a common vacuum level puts them.", "standard_errors": "Rough allowances for tied endings, a field in a slab, charge in r²SCAN's bands or a semimetal's gap on the k-mesh. They aren't statistical, and leave out the method's own error."}, "search": ["the learned potential PET-MAD, with D3's dispersion, relaxed 32 placings of 2 pairs of endings, and has a work of separation of 1.21 J/m² for this one", "CaWO₄ ends, before relaxing and in one cell of its face, in CaO, O at 0.5 Å, O at 0.8 Å, W at 1.2 Å", "YCu₅ ends, before relaxing and in one cell of its face, in YCu, Cu at 1.4 Å, Cu₂ at 2.2 Å, Cu at 2.9 Å"], "other_endings": ["in the same DFT with YCu₅ ending in Cu, Cu₂ at 0.7 Å, Cu at 1.4 Å, YCu at 2.9 Å, which ranks 0.18 J/m² behind: electron barrier 1.82 eV, hole barrier 3.76 eV, dipole +1.12 eV and work of separation 0.77 J/m², with a bare work function of 4.38 eV for YCu₅ and Cu–O nearest across (its joined cell's furthest atom, of O, moved 0.31 Å)"], "bonding": "shortest distance across 2.23 Å (Y–O, the film's atom first); contacts within 1.17 times their covalent radii and 0.7 Å of both atoms' shortest: Y–O 4.6 per nm² at 2.23–2.41 Å, Cu–Ca 4.6 per nm² at 3.06–3.21 Å", "structure": {"cell_A": [[5.222, 0.0, 0.0], [0.0, 12.41, 0.0], [0.0, 0.0, 44.8]], "symbols": "Ca O O O W O O W O O O Ca Ca O O O W O O W O O O Ca Ca O O O W O O W O O O Ca Ca O O O W O O W O O O Ca Ca O O O W O O W O O O Ca Ca O O O W O O W O O O Ca Ca O O O W O O W O O O Ca Ca O O O W O O W O O O Ca Cu Cu Cu Cu Y Cu Cu Cu Cu Cu Y Cu Cu Cu Cu Cu Y Cu Cu Cu Cu Cu Y Cu Cu Cu Cu Cu Y Cu Cu Cu Cu Cu Y Cu Cu Cu Cu Cu Y Cu Cu Cu Cu Cu Y Cu Cu Cu Cu Cu Y Cu", "substrate_atoms": 96, "positions_from_the_learned_potential_A": [[2.67, 1.13, 7.35], [1.53, 5.57, 6.93], [3.26, 3.33, 7.36], [0.74, 2.44, 7.85], [2.57, 4.77, 8.12], [3.96, 5.86, 8.46], [3.99, 0.96, 9.18], [0.02, 2.21, 9.45], [1.72, 4.37, 9.67], [4.38, 3.6, 10.17], [1.32, 1.64, 10.55], [5.22, 5.8, 10.61], [2.61, 3.28, 11.77], [3.97, 1.26, 11.85], [3.43, 5.5, 12.25], [0.82, 4.72, 12.61], [5.22, 0.71, 12.98], [1.26, 1.94, 13.32], [3.96, 3.13, 13.84], [5.22, 4.36, 14.17], [4.4, 0.36, 14.54], [4.4, 5.78, 14.9], [1.26, 3.82, 15.32], [2.61, 1.81, 15.35], [2.61, 5.46, 16.54], [3.96, 3.45, 16.57], [0.82, 1.49, 16.99], [3.43, 0.71, 17.35], [5.22, 2.91, 17.72], [1.26, 4.14, 18.05], [3.96, 5.33, 18.57], [2.61, 0.36, 18.91], [4.4, 2.55, 19.28], [1.79, 1.77, 19.64], [1.19, 6.0, 20.13], [2.62, 3.96, 20.0], [5.19, 1.46, 21.22], [3.86, 5.58, 21.34], [0.9, 3.69, 21.6], [3.45, 2.69, 22.35], [0.14, 5.16, 22.24], [3.63, 0.14, 22.77], [1.05, 1.41, 23.4], [2.61, 2.16, 23.81], [4.79, 4.7, 23.83], [2.21, 3.68, 24.71], [3.37, 1.22, 25.2], [5.1, 12.13, 24.54], [0.06, 7.34, 7.35], [4.14, 11.77, 6.93], [0.65, 9.53, 7.36], [3.35, 8.65, 7.85], [5.18, 10.97, 8.12], [1.35, 12.07, 8.46], [1.38, 7.16, 9.18], [2.63, 8.41, 9.45], [4.33, 10.58, 9.67], [1.77, 9.81, 10.17], [3.93, 7.84, 10.55], [2.61, 12.0, 10.61], [5.22, 9.49, 11.77], [1.36, 7.47, 11.85], [0.82, 11.71, 12.25], [3.43, 10.93, 12.61], [2.61, 6.92, 12.98], [3.87, 8.15, 13.32], [1.35, 9.34, 13.84], [2.61, 10.57, 14.17], [1.79, 6.56, 14.54], [1.79, 11.99, 14.9], [3.87, 10.03, 15.32], [5.22, 8.02, 15.35], [5.22, 11.67, 16.54], [1.35, 9.66, 16.57], [3.43, 7.7, 16.99], [0.82, 6.92, 17.35], [2.61, 9.11, 17.72], [3.87, 10.35, 18.05], [1.35, 11.54, 18.57], [5.22, 6.56, 18.91], [1.79, 8.76, 19.28], [4.4, 7.98, 19.64], [3.84, 12.22, 20.08], [5.2, 10.23, 20.02], [2.69, 7.7, 21.21], [1.17, 11.74, 21.52], [3.56, 9.9, 21.83], [1.1, 9.21, 22.39], [2.5, 11.15, 22.56], [1.36, 6.45, 22.7], [4.13, 7.49, 23.32], [0.29, 8.49, 23.83], [2.01, 11.09, 24.3], [4.76, 9.84, 24.71], [1.53, 7.79, 24.97], [2.88, 5.87, 24.34], [2.16, 3.76, 37.87], [3.38, 5.83, 37.19], [0.93, 5.83, 37.2], [4.77, 3.77, 36.72], [2.15, 3.77, 35.22], [4.77, 5.84, 35.22], [4.77, 3.77, 33.87], [0.85, 5.84, 33.15], [3.46, 5.84, 33.15], [2.16, 3.77, 32.42], [4.78, 3.74, 31.07], [2.11, 5.83, 31.1], [2.16, 3.76, 29.78], [3.45, 5.83, 29.11], [0.84, 5.83, 28.94], [4.77, 3.78, 28.25], [2.16, 3.68, 27.01], [4.44, 5.89, 27.0], [2.16, 7.9, 37.87], [3.38, 9.97, 37.19], [0.93, 9.97, 37.2], [4.77, 7.9, 36.72], [2.15, 7.9, 35.22], [4.77, 9.97, 35.22], [4.77, 7.9, 33.87], [0.85, 9.97, 33.15], [3.46, 9.97, 33.15], [2.16, 7.9, 32.42], [4.78, 7.91, 31.1], [2.17, 9.99, 31.05], [2.16, 7.91, 29.82], [3.48, 10.01, 28.93], [0.89, 9.96, 28.92], [4.75, 7.92, 28.31], [2.13, 7.92, 27.11], [4.71, 9.95, 26.84], [2.16, 12.04, 37.87], [3.38, 1.7, 37.19], [0.93, 1.7, 37.2], [4.77, 12.04, 36.72], [2.15, 12.04, 35.22], [4.77, 1.7, 35.22], [4.77, 12.04, 33.87], [0.85, 1.7, 33.15], [3.46, 1.7, 33.15], [2.16, 12.04, 32.42], [4.77, 12.04, 31.04], [2.18, 1.68, 31.07], [2.15, 12.04, 29.69], [3.51, 1.68, 28.95], [0.9, 1.7, 28.99], [4.96, 12.01, 28.16], [2.42, 12.18, 26.88], [5.0, 1.68, 26.92]], "relaxed_positions_A": [[2.67, 1.13, 7.35], [1.53, 5.57, 6.93], [3.26, 3.33, 7.36], [0.74, 2.44, 7.85], [2.57, 4.77, 8.12], [3.96, 5.86, 8.46], [3.99, 0.96, 9.18], [0.02, 2.21, 9.45], [1.72, 4.37, 9.67], [4.38, 3.6, 10.17], [1.32, 1.64, 10.55], [5.22, 5.8, 10.61], [2.61, 3.28, 11.77], [3.97, 1.26, 11.85], [3.43, 5.5, 12.25], [0.82, 4.72, 12.61], [5.22, 0.71, 12.98], [1.26, 1.94, 13.32], [3.96, 3.13, 13.84], [5.22, 4.36, 14.17], [4.4, 0.36, 14.54], [4.4, 5.78, 14.9], [1.26, 3.82, 15.32], [2.61, 1.81, 15.35], [2.61, 5.46, 16.54], [3.96, 3.45, 16.57], [0.82, 1.49, 16.99], [3.43, 0.71, 17.35], [5.22, 2.91, 17.72], [1.26, 4.14, 18.05], [3.96, 5.33, 18.57], [2.61, 0.36, 18.91], [4.4, 2.55, 19.28], [1.79, 1.77, 19.64], [1.23, 6.01, 20.09], [2.63, 3.97, 20.09], [5.18, 1.44, 21.29], [3.92, 5.58, 21.26], [0.88, 3.7, 21.64], [3.41, 2.65, 22.38], [0.12, 5.17, 22.3], [3.76, 0.02, 22.73], [0.98, 1.45, 23.42], [2.52, 2.24, 23.87], [4.71, 4.7, 23.85], [2.17, 3.77, 24.77], [3.27, 1.17, 25.14], [5.09, 12.15, 24.61], [0.06, 7.34, 7.35], [4.14, 11.77, 6.93], [0.65, 9.53, 7.36], [3.35, 8.65, 7.85], [5.18, 10.97, 8.12], [1.35, 12.07, 8.46], [1.38, 7.16, 9.18], [2.63, 8.41, 9.45], [4.33, 10.58, 9.67], [1.77, 9.81, 10.17], [3.93, 7.84, 10.55], [2.61, 12.0, 10.61], [5.22, 9.49, 11.77], [1.36, 7.47, 11.85], [0.82, 11.71, 12.25], [3.43, 10.93, 12.61], [2.61, 6.92, 12.98], [3.87, 8.15, 13.32], [1.35, 9.34, 13.84], [2.61, 10.57, 14.17], [1.79, 6.56, 14.54], [1.79, 11.99, 14.9], [3.87, 10.03, 15.32], [5.22, 8.02, 15.35], [5.22, 11.67, 16.54], [1.35, 9.66, 16.57], [3.43, 7.7, 16.99], [0.82, 6.92, 17.35], [2.61, 9.11, 17.72], [3.87, 10.35, 18.05], [1.35, 11.54, 18.57], [5.22, 6.56, 18.91], [1.79, 8.76, 19.28], [4.4, 7.98, 19.64], [3.87, 12.22, 20.04], [5.23, 10.21, 20.11], [2.71, 7.67, 21.24], [1.28, 11.8, 21.39], [3.54, 9.83, 21.72], [1.07, 9.17, 22.21], [2.55, 11.14, 22.47], [1.42, 6.39, 22.72], [4.19, 7.41, 23.24], [0.29, 8.55, 23.72], [1.92, 11.0, 24.14], [4.66, 9.88, 24.49], [1.56, 8.0, 24.91], [2.89, 5.99, 24.45], [2.15, 3.83, 37.98], [3.37, 5.9, 37.31], [0.92, 5.9, 37.31], [4.76, 3.83, 36.84], [2.14, 3.83, 35.33], [4.76, 5.9, 35.34], [4.75, 3.83, 33.98], [0.84, 5.9, 33.26], [3.45, 5.9, 33.26], [2.15, 3.83, 32.53], [4.77, 3.91, 31.19], [2.11, 5.9, 31.19], [2.16, 3.83, 29.86], [3.38, 5.91, 29.11], [0.81, 5.91, 29.03], [4.69, 3.84, 28.36], [2.04, 3.84, 27.08], [4.52, 5.94, 27.05], [2.15, 7.97, 37.98], [3.37, 10.04, 37.31], [0.92, 10.04, 37.31], [4.76, 7.97, 36.84], [2.14, 7.97, 35.33], [4.76, 10.04, 35.34], [4.75, 7.97, 33.98], [0.84, 10.04, 33.26], [3.45, 10.04, 33.26], [2.15, 7.97, 32.53], [4.76, 8.05, 31.18], [2.15, 10.05, 31.18], [2.14, 7.96, 29.86], [3.42, 10.08, 29.06], [0.86, 10.03, 29.06], [4.68, 7.98, 28.37], [2.04, 8.13, 27.09], [4.69, 10.07, 27.03], [2.15, 12.1, 37.98], [3.37, 1.76, 37.31], [0.92, 1.76, 37.31], [4.76, 12.1, 36.84], [2.14, 12.11, 35.33], [4.76, 1.76, 35.34], [4.75, 12.11, 33.98], [0.84, 1.76, 33.26], [3.45, 1.77, 33.26], [2.15, 12.11, 32.53], [4.76, 12.18, 31.17], [2.19, 1.76, 31.19], [2.13, 12.11, 29.8], [3.5, 1.76, 29.06], [0.9, 1.79, 29.13], [4.94, 12.1, 28.3], [2.4, 12.36, 27.03], [5.03, 1.77, 27.04]], "largest_force_eV_per_A": 0.071}, "notes_on_the_results": {"warnings": ["The Fermi level has reached r²SCAN's own conduction band, whose carriers hold it back, so the barriers are less sure. The edges are read just behind the relaxed atoms."]}, "run_times": ["structure search with the learned potential PET-MAD and D3 (150 atoms): 372 s on 16 vCPUs (Intel Xeon).", "r²SCAN+rVV10 potentials and edges of a bulk crystal in our DFT code (12 atoms): 8 s on 16 vCPUs (Intel Xeon).", "HSE06 band edges of a bulk crystal in our DFT code (12 atoms): 14 s on 16 vCPUs (AMD EPYC).", "r²SCAN+rVV10 relaxation of a slab in our DFT code, 5 runs (54 to 150 atoms): 52 to 893 s each on 16 vCPUs (AMD EPYC, Intel Xeon).", "r²SCAN+rVV10 single point of a slab in our DFT code, 2 runs (150 atoms): 270 to 410 s each on 60 vCPUs (AMD EPYC, Intel Xeon).", "r²SCAN+rVV10 single point of a slab in our DFT code, 3 runs (54 to 96 atoms): 95 to 197 s each on 16 vCPUs (Intel Xeon)."]}